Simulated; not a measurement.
{"formula": "Sr2MnPt7P3", "space_group": "I-4m2", "property": "magnetocrystalline anisotropy and orbital moments", "method": {"name": "r²SCAN with spin–orbit coupling, in the projected form, by second variation, summed by tetrahedra", "program": "dft", "known_error": "On 20 ferromagnetic metals in our tests, given their measured structures and orders, it had the measured easy direction for 16 and the anisotropy constant within a factor of two for 10, but another order can reverse its sign. r²SCAN has no unique form for spins that can tilt. On 60 random magnets with small cells, in the DFT code but with smearing, older PAW data and coarser k-meshes, the spin–orbit part in its multicollinear form, which we trust less, differed from the projected form's by a median of 21%, and had the other sign for 6. In the projected form, second variation came within 10% of self-consistent runs for 56 of the 58 of those that had both."}, "notes": ["These values belong to the calculated collinear order, which may well not be the real one, and another order would have others.", "With so heavy an element, second variation can be a third off a self-consistent result.", "The anisotropy is for 0 K, and includes the dipolar energy. We haven't tested the orbital moments against measurements.", "An element's sites are numbered as they come in the structure.", "The remaining notes are on the crystal's structure and ground state.", "r²SCAN can give a metal moments that are too large, or that the real one lacks, and can choose the wrong order."], "caution": "The crystal's structure or ground state is in some doubt; see the notes after the results.", "values": {"anisotropy_constant_MJ_per_m3": -1.34, "anisotropy_energy_meV_per_magnetic_atom": -1.9, "easy_plane_at_right_angles_to": "c", "direction_is_clear_of_the_k_point_error": true, "field_that_turns_it_out_of_the_plane_T": 14, "spin_magnetisation_T": 0.24, "orbital_moments_μB": {"spins along c": {"Mn": 0.027, "Pt1": 0.022, "Pt2": 0.003, "Pt3": 0.011, "Pt4": 0.011, "P1": -0.003, "P2": -0.005}, "spins along a": {"Mn": 0.023, "Pt1": 0.025, "Pt2": 0.003, "Pt3": 0.01, "Pt4": 0.005, "P1": 0.003, "P2": -0.003}}}, "structure": {"cell": {"a": 4.1, "c": 26.996}, "sites": [["Sr", "4e", 0, 0, 0.1648], ["Mn", "2a", 0, 0, 0], ["Pt", "2b", 0, 0, 0.5], ["Pt", "4e", 0, 0, 0.2934], ["Pt", "4f", 0, 0.5, 0.0707], ["Pt", "4f", 0, 0.5, 0.5718], ["P", "2c", 0, 0.5, 0.25], ["P", "4e", 0, 0, 0.3804]], "relaxed_in": "r²SCAN", "starting_structure": "a guess, made by putting other elements into another crystal's structure, and relaxing or resizing it with learned potentials"}, "ground_state": {"method": "r²SCAN", "program": "dft", "energy_above_hull_meV_per_atom": 0, "magnetic_order": "ferromagnetic", "kind_of_order_is_decided_in_this_method": false}, "notes_on_the_results": {"notes": ["Spin–orbit coupling is added to the collinear state by second variation. In r²SCAN the spin moments within atomic spheres are Mn 4.28, Pt1 0.14, Pt3 0.11, Pt4 0.10 μB.", "The spins lie in the plane at right angles to c. Along c they cost 1.90 meV per magnetic atom more, so K = −1.34 MJ/m³, to within about 0.14 from the k-points and how they are summed.", "In meV per magnetic atom, the energy along a less that along c is made of −2.21 from spin–orbit coupling in second variation with smearing, +0.39 from removing the smearing and −0.08 from the dipolar fields between the atoms (without a sample's shape). Half the change in each element's spin–orbit energy is Sr +0.00, Mn +0.25, Pt −2.36, P +0.01. That splits what two elements cause together equally between them, and would add up to the first part if second order were exact.", "Orbital moments are means over a site's atoms, projected on orthogonalised (Löwdin) atomic orbitals, in second variation, and positive where parallel to the atom's spin.", "As a magnet it has no easy axis, and so no magnetic hardness.", "The dipolar part is summed over the spin density of the run without spin–orbit coupling. It leaves out each atom's field on itself, taking an atom to be all the points that lie nearest to it.", "In its projected form, r²SCAN sees the spin density only along the direction that is being tested, so a tilt of the spins away from that direction has no exchange field.", "The finest k-mesh has 6,561 points. The directions' energies are summed on it by tetrahedra, which have no smearing but converge more slowly with the k-mesh. The density, the spin and orbital moments and the elements' shares have a Gaussian smearing of 0.1 eV. The PAW data and the cutoff, of 627 eV, are the defaults of the DFT code.", "The remaining notes are on the crystal's structure and ground state.", "The magnetic order is undecided, since the lowest states are too close to rank with confidence."]}, "run_times": {"this_property": ["r²SCAN single point (13 atoms, 243 k-points, spin-polarised): 76 s on 8 vCPUs (Intel Xeon).", "NumPy and SciPy, dipolar sum over the spin density: 12 s on 8 vCPUs (Intel Xeon).", "r²SCAN single point with force-theorem magnetic anisotropy, continued from the converged state, 2 runs (13 atoms, 243 k-points, spin-polarised): 5.9 min (1,944-point k-mesh for the non-self-consistent bands) and 13 min (6,561-point k-mesh for the non-self-consistent bands) on 8 vCPUs (Intel Xeon).", "Together these used 2.8 vCPU-hours."]}}